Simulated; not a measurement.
{"property": "nucleation of a metal on a surface: a small cluster", "metal": "Pt", "atoms": 3, "substrate": "Si(111), with one H on each top Si atom", "series": ["Pt clusters on Si(111), with one H on each top Si atom, by the number of atoms", "Clusters of 3 atoms on Si(111), with one H on each top Si atom, by the metal", "Clusters of 3 Pt atoms, by the substrate"], "slab": "The slab was cut from the bulk crystal, with 3 bilayers and an H-capped back. The lowest bilayer and its H are held. Its cell has 72 atoms.", "method": "Plane-wave PAW DFT, with a dipole correction, a 2×2 k-mesh and 0.03 eV of Gaussian smearing, from which the energies are extrapolated to none. r²SCAN+rVV10 (cutoff 570 eV) chose the structures. PBEsol (510 eV) and rev-vdW-DF2 (510 eV) relaxed those again wherever they give a value, with no wider search. All are on r²SCAN+rVV10's lattice. In the DFT code each final energy had a search for lower electronic states with collinear spins, which doesn't try every magnetic order. There is no spin–orbit, zero-point or thermal term, and no vibrations were calculated. The free atom is in each method's lowest state, which needn't be the real atom's.", "search": "The learned potentials PET-MAD-S v1.6.0 and PET-OMat-S v1.0.0 (with D3) and a third one relaxed 594 random, grown and altered starts, some of them as deep as the lone adatom, and any that split or came within 4.3 Å of its periodic image was dropped. r²SCAN+rVV10 at 450 eV on a 1×1 k-mesh shifted off Γ began to relax 12 of their low structures, and went on with 6, of which 3 had the full settings. A potential also chose some of the relaxations' steps, but every structure here ends on DFT's own forces (at most 0.06 eV/Å, or 0.08 in the other relaxed methods). The lone adatom was relaxed from a structure that another search had found.", "definitions": "On the learned potentials most of this metal's clusters break bonds of this surface, so flat and heaped ones aren't compared. The energies are of the lowest structure that was met by relaxing clusters onto the surface, and include any reaction, so the binding against free atoms is only a lower bound. A positive binding is a gain.", "known_errors": "This method missed our own marks against measurements. In r²SCAN+rVV10, dimers' binding on metals had a median error of 47% (0.09 eV; always guessing the measured median gives 34%), too strong in 6 of 14, with the right sign in 10 of 11 changes over 0.1 eV. Lone atoms' binding, nearly all on metals, had a median error of 26% (0.53 eV; always guessing the measured median gives 15%), too strong in 21 of 26, with the right sign in 48 of 62 changes over 0.1 eV. Whether the flat cluster of six is the lower gave the observed wetting in 50 of 59 pairs, and wrongly said 'wets' in 9 and 'does not wet' in 0, while guessing that metals alone are wetted gets 50. No nitride, silica or passivated face was among these. A search of twice the effort from another seed, on 5 random pairs of this sort, ended over 0.1 eV lower for 3 of 10 structures and as much higher for 1 (by at most 0.6 eV, or 4% of that one's binding against free atoms).", "doubts": ["Some of these results are doubtful; see the notes after them."], "energies_eV": {"binding per atom, against lone adatoms": {"r²SCAN+rVV10": 0.46, "PBEsol": 0.41, "rev-vdW-DF2": 0.55}, "energy per atom over the bulk metal": {"r²SCAN+rVV10": 0.73, "PBEsol": 0.49, "rev-vdW-DF2": 0.76}, "binding per atom, against free atoms": {"r²SCAN+rVV10": 5.38, "PBEsol": 5.92, "rev-vdW-DF2": 5.15}}, "agreement_on_the_sign": {"binding per atom, against lone adatoms": "all 3 methods agree"}, "structures_in_r²SCAN+rVV10": {"surface_cell_ang": [[11.53, 0.0], [-5.77, 9.99]], "lowest": {"shape": "planar", "distances_between_neighbours_ang": [2.9, 2.9], "each_atom's_nearest_in_the_slab_ang": ["Si 2.29, Si 2.43, Si 2.44, Si 2.46, Si 2.51, Si 2.52", "Si 2.22, Si 2.37, Si 2.37", "Si 2.29, Si 2.43, Si 2.45, Si 2.46, Si 2.50, Si 2.51"], "heights_over_the_clean_slab's_highest_atom_but_H_ang": [0.12, 1.02, 0.13], "slab_bonds_parted": {"Si–Si": 2}, "largest_move_of_a_slab_atom_but_H_ang": 0.76, "atoms'_Hirshfeld_moments_muB": [0.0, 0.0, 0.0], "moment_of_the_cell_muB": 0.0, "highest_filled_and_lowest_empty_level_on_the_mesh_from_the_vacuum_eV": [-4.54, -4.04], "binding_within_the_cluster_lifted_off_and_frozen_eV": 4.13, "binding_of_that_frozen_cluster_to_the_slab_eV": 11.99, "distance_to_its_periodic_image_ang": 7.8, "atoms_from_its_middle_ang": ["Pt 0.37 -1.97 -0.30", "Pt 1.16 0.67 0.60", "Pt -1.53 1.30 -0.29"], "nearest_slab_atoms_ang": ["Si 0.15 0.09 -1.29", "Si 0.33 2.85 0.16", "Si 2.63 -1.13 0.16", "Si -1.90 -1.10 -0.10", "Si 2.24 -3.28 -1.18", "Si -1.71 3.57 -1.18", "Si -3.60 0.23 -1.18", "Si -1.60 -3.24 -1.19", "Si -3.71 2.53 -0.41", "Si 0.32 -4.48 -0.42", "H -3.89 2.65 1.07", "H 0.33 -4.69 1.06", "H -2.28 -1.33 1.32"]}}, "lone_adatom": {"binding_against_the_free_atom_eV": {"r²SCAN+rVV10": 4.92, "PBEsol": 5.52, "rev-vdW-DF2": 4.59}, "in_r²SCAN+rVV10": {"each_atom's_nearest_in_the_slab_ang": ["Si 2.39, Si 2.39, Si 2.39, Si 2.41, Si 2.41, Si 2.41"], "heights_over_the_clean_slab's_highest_atom_but_H_ang": [-0.05], "largest_move_of_a_slab_atom_but_H_ang": 0.19, "atoms'_Hirshfeld_moments_muB": [0.0], "moment_of_the_cell_muB": 0.0, "highest_filled_and_lowest_empty_level_on_the_mesh_from_the_vacuum_eV": [-4.59, -3.8]}}, "free_atom's_unpaired_electrons": {"r²SCAN+rVV10": 2.0, "PBEsol": 2.0, "rev-vdW-DF2": 2.0, "HSE06+D3(BJ)": 2.0}, "bulk_metal_cohesive_energy_eV": {"r²SCAN+rVV10": 6.11, "PBEsol": 6.41, "rev-vdW-DF2": 5.9}, "clean_slab_in_r²SCAN+rVV10": {"band_edges_from_the_vacuum_on_a_3x3_mesh_through_Gamma_eV": [-4.92, -3.63]}, "other_runs": "Those of the lone adatom, the clean slab and the other references are in this pair's record of two atoms, and each smaller cluster's in its own.", "notes_on_the_results": {"doubts": ["On the learned potentials, bonds of the slab parted under 100% of the clusters of four that were let down on it. Such structures are many, so a lower one may well have been missed, for the lone adatom too.", "The program questioned the state or energy of the free atom in PBEsol (fractionally_occupied_shell) and the free atom in rev-vdW-DF2 (fractionally_occupied_shell)."]}, "run_times": ["relaxations with a learned potential, and not DFT, 2 runs (75 atoms): 14 to 24 s each on one shared H100.", "search for a cluster's structures on the learned potential PET-MAD-S v1.6.0 (75 atoms): 696 s on 8 vCPUs (AMD EPYC).", "search for a cluster's structures on the learned potential PET-OMat-S v1.0.0 (75 atoms): 836 s on 8 vCPUs (AMD EPYC).", "r²SCAN+rVV10 points of a first look at a cluster, in the DFT code, 4 runs (75 atoms): 48 to 95 s each on 8 vCPUs (AMD EPYC, Intel Xeon).", "r²SCAN+rVV10 points of a first look at a cluster (first steps chosen on PET-MAD-S v1.6.0, corrected to them), in the DFT code (75 atoms): 72 s on 8 vCPUs (AMD EPYC).", "r²SCAN+rVV10 points of a first look at a cluster (first steps chosen on PET-OMat-S v1.0.0, corrected to them), in the DFT code, 3 runs (75 atoms): 62 to 125 s each on 8 vCPUs (AMD EPYC, Intel Xeon).", "r²SCAN+rVV10 points that relax a cluster (first steps chosen on PET-OMat-S v1.0.0, corrected to them), in the DFT code (75 atoms): 17 s on 8 vCPUs (AMD EPYC).", "r²SCAN+rVV10 points that relax a cluster, in the DFT code, 2 runs (75 atoms): 19 to 23 s each on 8 vCPUs (AMD EPYC).", "r²SCAN+rVV10 points that relax a cluster, with the search for lower states (first steps chosen on PET-OMat-S v1.0.0, corrected to them), in the DFT code, 2 runs (75 atoms): 124 to 671 s each on 16 vCPUs (AMD EPYC, Intel Xeon).", "search for a cluster's structures at the lone adatom's depth, on the learned potential PET-MAD-S v1.6.0 (75 atoms): 139 s on 16 vCPUs (AMD EPYC).", "search for a cluster's structures at the lone adatom's depth, on the learned potential PET-OMat-S v1.0.0 (75 atoms): 69 s on 16 vCPUs (Intel Xeon).", "r²SCAN+rVV10 points of a first look at a cluster (first steps chosen on PET-MAD-S v1.6.0, corrected to them), in the DFT code, 2 runs (75 atoms): 22 to 27 s each on one H100.", "r²SCAN+rVV10 points of a first look at a cluster (first steps chosen on PET-OMat-S v1.0.0, corrected to them), in the DFT code, 2 runs (75 atoms): 22 to 28 s each on one H100.", "r²SCAN+rVV10 points that relax a cluster (first steps chosen on PET-MAD-S v1.6.0, corrected to them), in the DFT code (75 atoms): 29 s on one H100.", "r²SCAN+rVV10 points that relax a cluster (first steps chosen on PET-OMat-S v1.0.0, corrected to them), in the DFT code (75 atoms): 26 s on one H100.", "r²SCAN+rVV10 points that relax a cluster, with the search for lower states (first steps chosen on PET-OMat-S v1.0.0, corrected to them), in the DFT code (75 atoms): 33 s on one H100.", "PBEsol points that relax a cluster, with the search for lower states (first steps chosen on PET-OMat-S v1.0.0, corrected to them), in the DFT code (75 atoms): 34 s on one H100.", "rev-vdW-DF2 points that relax a cluster, with the search for lower states (first steps chosen on PET-OMat-S v1.0.0, corrected to them), in the DFT code (75 atoms): 25 s on one H100.", "r²SCAN+rVV10 single points of a cluster lifted off its slab, with the search for lower states, in the DFT code (3 atoms): 24 s on one H100."]}